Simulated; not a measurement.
{"formula": "RaAsH", "space_group": "R3m", "property": "Bader charges", "method": {"name": "r²SCAN+rVV10, with Bader's analysis of the density", "program": "our DFT code", "known_error": "In our tests on over 100 crystals, our DFT code's and VASP's mean charges of an element differed by 0.01 e in the median, and by about 0.3 e at most, in perchlorates, where our DFT code's match a calculation with all the electrons."}, "notes": ["A Bader charge is not an oxidation state: in a salt it's usually smaller, and in an alloy it also counts how the atoms share the space.", "Our own script averages the atoms' charges, and gives any maximum of the density on a bond between two like atoms of a non-metal or metalloid to those atoms.", "The values leave out spin–orbit coupling.", "The remaining notes are on the crystal's structure and ground state.", "Nearly all the compounds of Ra from which the hull is built are copies of like elements' compounds, so a missing competing phase is likelier than usual.", "The gap in r²SCAN+rVV10 is typically 20 to 30% too narrow, by our tests.", "With spin–orbit coupling a gap in r²SCAN+rVV10 is usually too narrow, so it needn't be nearer the real one than the gap without."], "values": {"mean_charges_e": {"Ra": 1.42, "As": -1.05, "H": -0.37}, "mean_basin_volumes_Å3": {"Ra": 33.9, "As": 41.8, "H": 9.0}}, "structure": {"cell": {"a": 5.163, "c": 11.01}, "sites": [["Ra", "3a", 0, 0, 0], ["As", "3a", 0, 0, 0.4964], ["H", "3a", 0, 0, 0.3562]], "relaxed_in": "r²SCAN+rVV10", "starting_structure": "a guess, made by putting other elements into another crystal's structure, with its cell estimated from like compounds, by learned potentials and a fit to DFT's volumes"}, "ground_state": {"method": "r²SCAN+rVV10", "program": "our DFT code", "energy_above_hull_meV_per_atom": 0, "magnetic_order": "none"}, "run_times": {"this_property": ["Our DFT code, r²SCAN+rVV10 single point with Bader charges (3 atoms, 8×8×8 k-mesh): 18 s on 4 vCPUs (Intel Xeon)."]}}